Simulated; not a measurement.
{"property": "local vibrational modes of a defect", "host": "bixbyite Y₂O₃", "formula": "Y2O3", "defect": "Hf on a site of Y paired with N on a site of O", "symbol": "Hf_Y–N_O", "charge": "0", "space_group_of_the_host": "Ia-3", "series": ["Local modes of N on a site of O paired with another defect, in bixbyite Y₂O₃", "Local modes of Hf_Y–N_O in bixbyite Y₂O₃, by charge", "Local modes of Hf_Y–N_O(0) across hosts"], "method": "Every value is calculated by DFT, and not measured, in the plane-wave PAW program VASP 6.6.1, and is in the meta-GGA r²SCAN unless it's under another method's name. The cell has 80 sites, on the lattice of r²SCAN in our DFT code, with one mean-value k-point, a cutoff of 500 eV and the PAW files Hf_sv_GW, N_GW_new, O_GW_new and Y_sv. Each run began with a rough one in PBEsol. The form and spin that it starts from were the lowest at this charge in HSE06, in a search of many sites, shapes and spins in our DFT code, on an earlier build, in which this charge is stable for some Fermi levels. That leaves out states whose carrier spreads into the host's bands. Such a search misses a lower form in about 4% of cases. r²SCAN relaxed that start, and moved the light atom (N#1) by ±0.02 Å along three axes. The other force constants began as the perfect supercell's in r²SCAN, with guessed springs for new bonds. Those that a local mode needs were then calculated, by further moves along it, until at least 95% of it lay along calculated moves. That analysis is by our own code. To compare methods, the screened hybrid HSE06 and the GGAs PBEsol and RPBE were each set to relax the defect in that cell, and to move it there along the highest of those modes, up to three (only the highest of a degenerate set), allowing for a small change in their shape. All keep that one lattice. Each method's own would change its values. There is no dispersion term, spin–orbit coupling, temperature or zero-point expansion of the lattice.", "lab_check": "For modes of heavier atoms, r²SCAN passed a check against 45 measured lines in semiconductors, with none in an oxide. It found no mode for one. Its harmonic values of the rest were 2.0% off on average and 9% at worst, and its changes between defects in one host were 8% off, with the right sign in 269 of the 270 that were over 3%. HSE06 was about 2% off, and PBEsol and RPBE 3 to 4% too low. Over both H and heavier atoms, 45 isotope shifts were 4.6% off. Most of the measured lines were read in abstracts, reviews and tables, and no mode in a gap of the host's bands was among them.", "known_error": "In 95 defects in oxides, nitrides and other crystals with wide gaps, a cell of about twice this size changed local modes by 0.5% on average and 2.6% at most, but for one that relaxed otherwise. A 2×2×2 k-mesh changed those of about 120 defects by 0.2% on average and 3% at most. Harder PAW files at 950 eV changed 115 defects' modes by 0.5% on average and 7% at most. Moving every atom changed three defects' by at most 0.2%. A mode near a band's edge can count as local in one cell and not in another, and one can be missed if it's weakly localised, above all in a gap, or if it lies mostly on a displaced neighbour. Under 1,000 cm⁻¹ HSE06's values, which come from its forces, are now and then rough. ", "definitions": "A local mode here lies outside the perfect crystal's phonon bands (over 1% above their top, or in a gap and 2.5% clear of them), and has at least 30% of its kinetic energy on the light atoms and their neighbours. The defect's other atoms may have modes of their own, which are given apart, and only where they were calculated and lie over 2% above the bands. The point group is that of the atoms within about 3 Å of the defect, to 0.05 Å. Modes that it makes degenerate are given as one, at their mean, since the cell's shape and its k-points can split them, and can lower the point group too. Wavenumbers are harmonic unless they're called anharmonic, and are for each element's commonest isotope. Whether a mode shows in infrared absorption or Raman scattering isn't calculated. A light atom's force constants and own wavenumbers are with every other atom held, along its three principal axes, and aren't lines of a spectrum. Its quartiles are those of the wavenumbers among which its kinetic energy along that axis is shared once all atoms move. Inside the host's bands these are rough, since they rest mostly on the perfect crystal's force constants, and are no sharp lines. A small v is a vacancy.", "structure_in_r²SCAN": {"shape": "One N lies on a 4-fold site of O, with 1 Hf at 2.04 Å, 3 Y at 2.27 to 2.35 Å and 2 O at 2.81 to 2.82 Å. One Hf lies on a 6-fold site of Y, with 1 N at 2.04 Å and 5 O at 2.12 to 2.24 Å. Those two atoms are 2.04 Å apart.", "point_group": "C1", "atoms_Å": {"N#1": "0.000 0.000 0.000", "Hf#2": "1.448 0.666 -1.266", "Y#3": "-1.127 1.042 1.674", "Y#4": "-1.121 -1.573 -1.266", "Y#5": "1.148 -1.571 1.324", "O#6": "2.754 -0.538 0.101", "O#7": "0.301 -0.521 -2.752"}, "largest_force_left_eV/Å": 0.004}, "electrons_in_r²SCAN": {"net_spin_μB": 0, "least_gap_within_one_spin_at_the_k_point_eV": 4.03, "energies_of_other_net_spins_above_it_unrelaxed_eV": {"2 μB": 4.18}}, "top_of_the_host's_phonon_bands_in_r²SCAN": "619 cm⁻¹, from the force constants of a perfect cell of 160 sites. Those lack the long-range field of the longest longitudinal optical waves, which may lie higher, or in a gap. Without that field a gap among the optical bands can also close, and a mode in it then isn't listed.", "local_modes": [{"r²SCAN_wavenumber_cm⁻¹": 707, "degeneracy": 1, "lies": "14% above the host's phonon bands", "shares_of_its_kinetic_energy": {"N#1": 0.74, "O#7": 0.03, "O#6": 0.03}, "moves_for_a_longest_of_1": {"N#1": "-0.65 -0.09 0.76", "O#6": "0.11 -0.08 0.11", "O#7": "-0.06 -0.09 -0.15"}, "changes_of_bonds_with_those_moves": {"N#1–Hf#2": 1.0, "N#1–Y#3": -0.86, "N#1–Y#5": -0.18, "N#1–O#6": 0.72, "N#1–O#7": 0.95}, "direction_of_N#1's_move": "7° from a ⟨110⟩ direction", "isotopes_in_r²SCAN": [{"change": "¹⁵N in place of ¹⁴N at N#1", "wavenumber_cm⁻¹": 690, "shift_cm⁻¹": -17.4}], "by_method_cm⁻¹": {"r²SCAN": 707, "HSE06": 709, "PBEsol": 683, "RPBE": 695}, "methods'_range_as_%_of_their_mean": 3.7}], "light_atoms_in_r²SCAN": [{"atom": "N#1", "neighbours_Å": {"Hf#2": 2.036, "Y#3": 2.271, "Y#4": 2.31, "Y#5": 2.353, "O#6": 2.808, "O#7": 2.817}, "principal_axes": [{"axis": "-0.64 -0.06 0.77", "force_constant_eV/Å²": 21.8, "own_wavenumber_cm⁻¹": 651, "quartiles_cm⁻¹": [600, 710, 710]}, {"axis": "0.43 0.80 0.42", "force_constant_eV/Å²": 12.2, "own_wavenumber_cm⁻¹": 487, "quartiles_cm⁻¹": [420, 470, 570]}, {"axis": "-0.64 0.59 -0.49", "force_constant_eV/Å²": 10.1, "own_wavenumber_cm⁻¹": 442, "quartiles_cm⁻¹": [360, 430, 520]}]}], "bonds_by_method_Å": {"N#1–Hf#2": {"r²SCAN": 2.036, "HSE06": 2.03, "PBEsol": 2.042, "RPBE": 2.044}}, "host_crystal": {"primitive_cell_Å": ["5.3045 5.3045 5.3045", "5.3045 -5.3045 -5.3045", "-5.3045 5.3045 -5.3045"], "supercell_matrices": {"80 sites": [[1, 0, 1], [0, 1, 1], [-1, -1, 0]]}}, "run_times": ["r²SCAN relaxation, force constants and local modes, in VASP, in the small cell (80 atoms): 2,186 s on 16 vCPUs (AMD EPYC).", "HSE06 relaxation and displacements, in VASP, in the small cell (80 atoms): 2,616 s on 32 vCPUs (AMD EPYC).", "PBEsol relaxation and displacements, in VASP, in the small cell (80 atoms): 535 s on 16 vCPUs (AMD EPYC).", "RPBE relaxation and displacements, in VASP, in the small cell (80 atoms): 1,184 s on 16 vCPUs (AMD EPYC).", "r²SCAN single point at another spin, in VASP, in the small cell (80 atoms): 228 s on 16 vCPUs (AMD EPYC)."]}